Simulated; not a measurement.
{"formula": "Ra2BeSb2", "space_group": "Ibam", "property": "orbital make-up of the electronic states", "method": {"name": "r²SCAN+rVV10, with Löwdin's projections of the states", "program": "our DFT code", "known_error": "In our tests on 61 crystals, our DFT code and VASP agreed within 0.05 eV on a centre and 1 point on a share nine times in ten, but another choice of orbitals often changes a share by 10 to 60% of itself, and typically moves a centre by 0.1 eV, or by 0.3 for an early metal's d and 0.7 for a metal's p."}, "notes": ["Our DFT code projects the states on free atoms' orbitals, made orthogonal by Löwdin's method, and our own script averages over energy, so counts and shares are approximate.", "A shell's centre is the mean energy of the middle 80% of its filled states, over all its element's atoms, and its marks are the means around their 10% and 90% points. Its count includes its share of the bonds, so a formally empty shell has one too.", "Energies are from the valence-band top, and states are counted down to −17 eV. A shell may have gaps between its marks, so its centre is a mean and needn't be a level. Weight in a distant band can pull a mark far out, and the centre too.", "The shares of the highest filled and the lowest empty state are means over any states that are degenerate with them. Those within 0.3 eV can differ, since a flatter band nearby can outweigh that state.", "The rest of the states lies in shells that aren't named, such as most elements' outer s, or in no orbital, as between the atoms. Most metals' empty p shells aren't projected on, so their neighbours' counts and shares take in part of that weight.", "The empty d shell of Ra is projected on for the shares, and not for the counts.", "The d shell of Ra is wide enough to take in part of the neighbours' states, so its weight in the filled states can be too high.", "These states are calculated without spin–orbit coupling, which would split Sb 5p.", "The remaining notes are on the crystal's structure and ground state.", "Nearly all the compounds of Ra from which the hull is built are copies of like elements' compounds, so a missing competing phase is likelier than usual.", "Without spin–orbit coupling, a narrow gap in r²SCAN+rVV10 of a compound of Sb, Te, Hg or Tl can be too wide as well as too narrow.", "With spin–orbit coupling a gap in r²SCAN+rVV10 is usually too narrow, so it needn't be nearer the real one than the gap without."], "structure": {"cell": {"a": 7.304, "b": 14.356, "c": 6.887}, "sites": [["Ra", "8j", 0.1975, 0.3617, 0], ["Be", "4a", 0, 0, 0.25], ["Sb", "8j", 0.1859, 0.1015, 0]], "relaxed_in": "r²SCAN+rVV10", "starting_structure": "a guess, made by putting other elements into another crystal's structure, with its cell estimated from like compounds, by learned potentials and a fit to DFT's volumes"}, "values": {"filled_shells": {"Sb 5s": {"electrons_per_atom": 1.6, "centre_eV": -8.46, "lower_mark_eV": -9.7, "upper_mark_eV": -6.2}, "Sb 5p": {"electrons_per_atom": 4.4, "centre_eV": -1.64, "lower_mark_eV": -3.7, "upper_mark_eV": -0.5}}, "shares_within_0.3_eV_of_the_valence_band_top_percent": {"Sb 5p": 82, "Ra 6d": 9, "Sb 5s": 1, "the rest": 9}, "shares_within_0.3_eV_of_the_conduction_band_bottom_percent": {"Ra 6d": 73, "Sb 5p": 9, "the rest": 18}, "shares_of_the_highest_filled_state_percent": {"Sb 5p": 88, "Ra 6d": 6, "Sb 5s": 1, "the rest": 5}, "shares_of_the_lowest_empty_state_percent": {"Ra 6d": 92, "Sb 5p": 5, "the rest": 3}}, "ground_state": {"method": "r²SCAN+rVV10", "program": "our DFT code", "energy_above_hull_meV_per_atom": 36, "magnetic_order": "none"}, "run_times": {"this_property": ["Our DFT code, r²SCAN+rVV10 single point with density of states, 2 runs (10 atoms, 5×5×5 k-mesh, 9×9×9 k-mesh for the density of states): 44 s each on 16 vCPUs (Intel Xeon).", "Of these, the runs added for the analysis of the shells (methods run: r²SCAN+rVV10) used 12 vCPU-minutes.", "Of these, the runs added for the analysis of the band edges (methods run: r²SCAN+rVV10) used 12 vCPU-minutes.", "A calculation may also rest on runs that weren't added for it."]}}